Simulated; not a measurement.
{"formula": "Sc3NbPt12", "space_group": "P4/mmm", "property": "plasma frequency and Fermi velocity", "method": {"name": "r²SCAN", "program": "The DFT code and BoltzTraP2 26.3.1", "known_error": "In our tests on 28 metals, its plasma frequencies missed the measured ones by 13% in the median and were mostly too high, most of all in the magnets Fe and FeSn, at 1.7 and 2.6 times the measured."}, "notes": ["BoltzTraP2 interpolated the bands from 10008 irreducible k-points. The sums over the Fermi surface are at 300 K, without spin–orbit coupling. The plasma frequency is Drude's, unscreened. All electrons are taken to have one mean free path λ, which isn't calculated. Correlations that make electrons heavier are left out."], "structure": {"cell": {"a": 3.977, "c": 15.913}, "sites": [["Sc", "1a", 0, 0, 0], ["Sc", "2g", 0, 0, 0.2469], ["Nb", "1b", 0, 0, 0.5], ["Pt", "1c", 0.5, 0.5, 0], ["Pt", "1d", 0.5, 0.5, 0.5], ["Pt", "2h", 0.5, 0.5, 0.252], ["Pt", "4i", 0, 0.5, 0.1253], ["Pt", "4i", 0, 0.5, 0.3787]], "relaxed_in": "r²SCAN", "starting_structure": "a guess, made by putting other elements into a known structure and scaling its cell"}, "values": {"plasma_frequency_eV": 3.29, "rms_fermi_velocity_1e5_m_per_s": 3.82, "resistivity_times_mean_free_path_1e-16_ohm_m2": 20.3, "lowest_plasma_frequency_eV": 3.15, "highest_plasma_frequency_eV": 3.36, "resistivity_times_mean_free_path_along_best_axis_1e-16_ohm_m2": 19.0, "resistivity_times_mean_free_path_along_worst_axis_1e-16_ohm_m2": 23.3}, "ground_state": {"method": "r²SCAN", "program": "dft", "energy_above_hull_meV_per_atom": 0, "magnetic_order": "none"}, "notes_on_the_results": {"notes": ["The plasma frequency is 3.36 eV in the ab plane and 3.15 along c, with a root mean square of 3.29. On their own k-mesh, these sums have 0.45 states per eV and atom at the Fermi level.", "The resistivity times λ is 19.0 × 10⁻¹⁶ Ω m² in the ab plane and 23.3 along c, with a harmonic mean of 20.3."]}, "run_times": {"this_property": ["r²SCAN single point with band energies, 33 runs (16 atoms, 196 k-points): from 16 s (bands at 98 k-points) to 90 s (bands at 667 k-points) on 16 vCPUs, summing to 25 min.", "BoltzTraP2, band interpolation and Boltzmann transport, 5 runs (16 atoms): from 5 s (13 bands, 44 irreducible k-points) to 17 s (13 bands, 1,356 irreducible k-points) on 4 vCPUs (AMD EPYC), summing to 45 s.", "BoltzTraP2, band interpolation and Boltzmann transport, 2 runs (16 atoms, 13 bands): 63 s (3,750 irreducible k-points) and 8.1 min (10,008 irreducible k-points) on 32 vCPUs (AMD EPYC).", "Together these used 12 vCPU-hours."]}}